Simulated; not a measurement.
{"formula": "Ca3Rh2Pt2Ge4", "space_group": "Immm", "property": "plasma frequency and Fermi velocity", "method": {"name": "r²SCAN", "program": "The DFT code and BoltzTraP2 26.3.1", "known_error": "In our tests on 28 metals, its plasma frequencies missed the measured ones by 13% in the median and were mostly too high, most of all in the magnets Fe and FeSn, at 1.7 and 2.6 times the measured."}, "notes": ["BoltzTraP2 interpolated the bands from 1149 irreducible k-points. The sums over the Fermi surface are at 300 K, without spin–orbit coupling. The plasma frequency is Drude's, unscreened. All electrons are taken to have one mean free path λ, which isn't calculated. Correlations that make electrons heavier are left out."], "structure": {"cell": {"a": 4.173, "b": 4.193, "c": 24.783}, "sites": [["Ca", "2a", 0, 0, 0], ["Ca", "4j", 0.5, 0, 0.3546], ["Rh", "4i", 0, 0, 0.2494], ["Pt", "4j", 0.5, 0, 0.0991], ["Ge", "4i", 0, 0, 0.4512], ["Ge", "4j", 0.5, 0, 0.1983]], "relaxed_in": "r²SCAN", "starting_structure": "a guess, made by putting other elements into another crystal's structure, and relaxing or resizing it with learned potentials"}, "values": {"plasma_frequency_eV": 3.13, "rms_fermi_velocity_1e5_m_per_s": 4.43, "resistivity_times_mean_free_path_1e-16_ohm_m2": 24.2, "lowest_plasma_frequency_eV": 2.44, "highest_plasma_frequency_eV": 3.82, "resistivity_times_mean_free_path_along_best_axis_1e-16_ohm_m2": 17.5, "resistivity_times_mean_free_path_along_worst_axis_1e-16_ohm_m2": 38.6}, "ground_state": {"method": "r²SCAN", "program": "dft", "energy_above_hull_meV_per_atom": 0, "magnetic_order": "none"}, "notes_on_the_results": {"notes": ["The plasma frequency is 3.82 eV along b, 2.99 along a and 2.44 along c, with a root mean square of 3.13. On their own k-mesh, these sums have 0.38 states per eV and atom at the Fermi level.", "The resistivity times λ is 17.5 × 10⁻¹⁶ Ω m² along b, 24.5 along a and 38.6 along c, with a harmonic mean of 24.2."]}, "run_times": {"this_property": ["r²SCAN single point with band energies, 7 runs (11 atoms, 200 k-points): from 9 s (bands at 174 k-points) to 28 s (bands at 320 k-points) on 16 vCPUs, summing to 2.1 min.", "BoltzTraP2, band interpolation and Boltzmann transport, 4 runs (11 atoms, 10 bands): from 3 s (82 irreducible k-points) to 10 s (1,149 irreducible k-points) on 4 vCPUs (Intel Xeon), summing to 22 s.", "Together these used 36 vCPU-minutes."]}}